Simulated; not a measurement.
{"property": "ideal shear strength", "host": "VSi2", "host_structure": "C40", "load": "shear on (0 0 0 1) along [0 1 -1 0]", "series": ["Ideal strengths of C40 VSi2", "The ideal strength of C40 crystals in shear on (0 0 0 1) along [0 1 -1 0]"], "definition": "The crystal's (0 0 0 1) planes, whose normal is z, are sheared evenly towards [0 1 -1 0], which is x, with its atoms and the other five stresses relaxed. The ideal strength is the first peak of the true stress against the engineering strain, along a path that keeps the cell's periodicity and the symmetry that the load leaves. It is an upper bound for a crystal with no defects, and real ones usually fail far below it.", "method": "r²SCAN, PBEsol and RPBE each relaxed the crystal and followed its own path, in VASP 6.6.1 (a patched build), in a cell of 9 atoms with 972 k-points and Methfessel–Paxton smearing of 0.2 eV. All values are from plane waves to 600 eV and the PAW datasets V_sv_GW and Si. Stresses were corrected for the basis's Pulay stress. An optimiser of ours relaxed whatever the load's symmetry leaves free, until what was left should change the stress by about 1% or 0.02 GPa, though a point, even the peak, can be some 6% high where the crystal is about to give way. The highest point was then nudged, within that symmetry, and relaxed again more tightly. A fall of under 2% or 0.12 GPa isn't counted as a peak. The peak is the highest calculated point, so its strain can be off by half a step, and its stress can be about 2% low. The runs had no spin, and at the highest stress a start from parallel moments found no lower state. r²SCAN's path was tested near its highest stress, and further back if it was unstable there. The test took the phonons by finite displacements (Phonopy), at Γ alone, and long waves in every direction from the elastic constants under that stress. It misses instabilities at other wavevectors, and any that has healed by that strain. Wavevectors are in the conventional cell's reciprocal vectors. There is no spin–orbit coupling, zero-point motion or temperature.", "known_errors": "On the cases calculated so far, the main method missed its check against published measurements, most of them taken from abstracts or at second hand: a crystal's lowest limit in shear differed from the stress at an indenter's first pop-in by 38% (1.9 GPa) at the median of 22 crystals, and was the higher in 12, and the order was right in 83% of the pairs whose measurements differ by over 30%. In a sample of cases, a finer k-mesh with less smearing moved most peaks by under 1%, but several metals' by up to 7%. Where a curve pauses, the mesh can also decide whether that pause counts as the first peak, and so change the value severalfold. Single points in a second code, our DFT code, on the same structures gave most peak stresses within 2%, and all over 1 GPa within 6%. A metal's first slope is less certain than its peak. ", "peak_stress_GPa": {"r2SCAN": 24.6, "PBEsol": 23.4, "RPBE": 21.6}, "agreement": "The methods span 3 GPa, or 13% of their mean size.", "strain_at_the_peak_percent": {"r2SCAN": 21.0, "PBEsol": 21.0, "RPBE": 21.0}, "how_the_path_ends": {"r2SCAN, PBEsol and RPBE": "The stress passes through a smooth peak."}, "earlier_instability": "In r²SCAN no tested phonon or long wave is clearly unstable at a strain of 21.0%, where the stress is 100% of its highest.", "peak_stress_over_modulus_under_this_load_r2SCAN": 0.168, "unstrained_crystal": {"space_group": "P6_222 (180)", "conventional_cell_to_which_the_indices_refer": {"r2SCAN": {"a_ang": 4.531, "c_ang": 6.324, "gamma": 120.0}, "PBEsol": {"a_ang": 4.525, "c_ang": 6.324, "gamma": 120.0}, "RPBE": {"a_ang": 4.589, "c_ang": 6.397, "gamma": 120.0}}, "modulus_under_this_load_from_the_elastic_constants_r2SCAN_GPa": 146, "the_same_from_a_parabola_through_the_path's_first_three_points_r2SCAN_GPa": 146, "structure_r2SCAN": {"cell_ang": [[0.0, -4.531, 0.0], [3.924, 2.266, 0.0], [0.0, 0.0, 6.324]], "atoms_ang": ["V 0.000 -2.266 3.162", "V 1.962 1.133 1.054", "V 1.962 -1.133 5.270", "Si 1.276 0.000 3.162", "Si 3.286 -1.161 1.054", "Si 3.286 1.161 5.270", "Si 2.648 -2.266 3.162", "Si 0.638 -1.105 1.054", "Si 0.638 -3.426 5.270"]}}, "path_r2SCAN": {"columns": ["strain_percent", "stress_GPa", "energy_meV_per_atom", "volume_change_percent", "strain_along_z_percent", "the_Si–Si_bond_that_stretches_most_ang"], "rows": ["0.0 | 0.0 | 0.0 | 0.0 | 0.0 | 2.464", "1.4 | 2.05 | 1.1 | 0.0 | 0.0 | 2.473", "3.5 | 5.1 | 7.0 | 0.0 | 0.1 | 2.486", "7.0 | 10.1 | 27.7 | 0.1 | 0.2 | 2.513", "10.5 | 14.9 | 61.9 | 0.1 | 0.5 | 2.543", "14.0 | 19.3 | 108.6 | 0.3 | 0.9 | 2.581", "17.5 | 22.7 | 166.1 | 0.6 | 1.4 | 2.623", "21.0 | 24.6 | 230.6 | 1.0 | 2.0 | 2.655", "22.8 | 24.1 | 263.1 | 1.2 | 2.2 | 2.656", "24.5 | 20.4 | 290.1 | 1.3 | 1.8 | 2.609"]}, "tests_of_stability_r2SCAN": {"columns": ["strain_percent", "lowest_phonon", "stiffness_of_the_softest_long_wave_GPa"], "rows": ["21.0 | 1.60 THz at Γ | 6.2"]}, "path_PBEsol_strain_percent_and_stress_GPa": "0.0 0.0; 1.4 1.95; 3.5 4.86; 7.0 9.64; 10.5 14.2; 14.0 18.4; 17.5 21.7; 21.0 23.4; 22.8 22.6; 24.5 19.2", "path_RPBE_strain_percent_and_stress_GPa": "0.0 0.0; 1.4 1.82; 3.5 4.54; 7.0 8.98; 10.5 13.2; 14.0 17.1; 17.5 20.1; 21.0 21.6; 22.8 20.9; 24.5 17.8", "at_the_highest_stress_r2SCAN": {"space_group": "C2 (5)", "stresses_xx_yy_zz_yz_xz_xy_GPa_tension_positive": [0.01, 0.01, 0.01, 0.0, 24.6, 0.0], "bonds_in_the_cell_with_their_lengths_unstrained_and_here_ang": ["1 Si–Si: 2.46 to 2.66", "2 Si–Si: 2.46 to 2.63", "4 V–Si: 2.49 to 2.66", "2 V–Si: 2.49 to 2.64", "1 Si–Si: 2.55 to 2.59", "2 Si–Si: 2.46 to 2.49", "2 Si–Si: 2.55 to 2.58", "6 more sets", "4 Si–Si: 2.65 to 2.61", "1 Si–Si: 2.46 to 2.41", "2 V–Si: 2.49 to 2.40"], "new_neighbours_ang": ["2 Si–Si: 2.74", "2 Si–Si: 2.75", "2 V–V: 2.76"], "structure": {"cell_ang": [[0.0, -4.502, 0.0], [3.91, 2.251, 0.0], [1.328, 0.0, 6.451]], "atoms_ang": ["V 0.664 -2.350 3.226", "V 2.076 1.172 1.070", "V 3.161 -1.079 5.382", "Si 1.957 -0.102 3.221", "Si 3.386 -1.084 1.088", "Si 4.467 1.189 5.371", "Si 3.281 -2.353 3.230", "Si 0.771 -1.062 1.081", "Si 1.852 -3.335 5.363"]}}, "run_times": ["r²SCAN relaxation of the crystal, in VASP (9 atoms): 629 s on 32 vCPUs (AMD EPYC).", "r²SCAN relaxations along the path, in VASP, 2 runs (9 atoms): 1,264 to 1,337 s each on 32 vCPUs (AMD EPYC).", "r²SCAN single point at the peak, and a trial of moments, in VASP (9 atoms): 820 s on 32 vCPUs (AMD EPYC).", "r²SCAN phonons and stiffness of the unstrained crystal, in VASP (36 atoms): 6,319 s on 32 vCPUs (AMD EPYC).", "r²SCAN phonons and stiffness of the strained crystal, in VASP (9 atoms): 4,216 s on 32 vCPUs (AMD EPYC).", "PBEsol relaxation of the crystal, in VASP (9 atoms): 91 s on 32 vCPUs (AMD EPYC).", "PBEsol relaxations along the path, in VASP (9 atoms): 1,163 s on 32 vCPUs (AMD EPYC).", "RPBE relaxation of the crystal, in VASP (9 atoms): 88 s on 32 vCPUs (Intel Xeon).", "RPBE relaxations along the path, in VASP, 2 runs (9 atoms): 216 to 1,212 s each on 32 vCPUs (AMD EPYC)."]}